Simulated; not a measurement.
{"formula": "LaRh2ZnSi", "space_group": "P4/nmm", "property": "Bader charges", "method": {"name": "r²SCAN, with Bader's analysis of the density", "program": "our DFT code", "known_error": "In our tests on over 100 crystals, our DFT code's and VASP's mean charges of an element differed by 0.01 e in the median, and by about 0.3 e at most, in perchlorates, where our DFT code's match a calculation with all the electrons."}, "notes": ["Sites are numbered by element in the order of the structure's list, and are given only where an element's atoms differ by 0.05 e or more.", "A Bader charge is not an oxidation state: in a salt it's usually smaller, and in an alloy it also counts how the atoms share the space.", "Our own script averages the atoms' charges, and gives any maximum of the density on a bond between two like atoms of a non-metal or metalloid to those atoms.", "Electrons between the atoms, as in an electride, count as an atom's unless the density has a maximum there."], "structure": {"origin_choice": 2, "cell": {"a": 4.115, "c": 10.559}, "sites": [["La", "2c", 0.25, 0.25, 0.2534], ["Rh", "2a", 0.75, 0.25, 0], ["Rh", "2c", 0.25, 0.25, 0.6528], ["Zn", "2b", 0.75, 0.25, 0.5], ["Si", "2c", 0.25, 0.25, 0.8826]], "relaxed_in": "r²SCAN", "starting_structure": "a guess, made by putting other elements into another crystal's structure, and relaxing or resizing it with learned potentials"}, "values": {"mean_charges_e": {"La": 1.58, "Rh": -1.08, "Zn": 0.1, "Si": 0.48}, "charges_of_unlike_sites_e": {"Rh1": -0.99, "Rh2": -1.17}, "mean_basin_volumes_Å3": {"La": 20.3, "Rh": 20.6, "Zn": 14.9, "Si": 13.1}}, "ground_state": {"method": "r²SCAN", "program": "our DFT code", "energy_above_hull_meV_per_atom": 0, "magnetic_order": "none"}, "run_times": {"this_property": ["Our DFT code, r²SCAN single point with Bader charges (10 atoms, 486 k-points): 42 s on 4 vCPUs (AMD EPYC)."]}}